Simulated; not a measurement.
{"formula": "CaRu2O6", "space_group": "Pnma", "property": "magnetic ordering temperature, exchange couplings and magnons", "method": {"name": "r²SCAN linear response, with a classical Monte Carlo", "program": "The DFT code and UppASD 6.0.2"}, "notes": ["The spins are turned slightly, with all the electrons free to relax, and the energy is mapped on E = −Σ J e·e over pairs of unit vectors, so a positive J favours parallel spins.", "The magnons are from linear spin-wave theory without anisotropy.", "The Curie–Weiss temperature is much rougher than an ordering temperature, and can have the wrong sign where couplings compete.", "A coupling's neighbours are the number of such pairs that an atom of its first site has, on average.", "With the same couplings, quantum spins S would have mean-field and Curie–Weiss temperatures (S + 1)/S times as large as these classical ones.", "The remaining notes are on the crystal's structure and ground state.", "r²SCAN can choose the wrong magnetic order, or give one to a crystal that really has none."], "caution": "Some of these results are doubtful; see the notes after them.", "values": {"neel_temperature_K": 345, "mean_field_temperature_K": 554, "curie_weiss_temperature_K": -716, "model_keeps_the_order": true, "magnon_bandwidth_meV": 131, "fastest_magnon_speed_km_per_s": 41, "mean_spins_with_what_they_induce_μB": {"Ru": 2.37}, "chief_couplings": [{"pair": "Ru–Ru", "distance_Å": 3.07, "neighbours": 1, "spins": "opposed", "J_meV": -18.7}, {"pair": "Ru–Ru", "distance_Å": 3.56, "neighbours": 2, "spins": "opposed", "J_meV": -46.1}, {"pair": "Ru–Ru", "distance_Å": 3.64, "neighbours": 1, "spins": "opposed", "J_meV": -22.1}, {"pair": "Ru–Ru", "distance_Å": 3.67, "neighbours": 1, "spins": "opposed", "J_meV": -26.7}, {"pair": "Ru–Ru", "distance_Å": 4.77, "neighbours": 2, "spins": "parallel", "J_meV": -3.4}, {"pair": "Ru–Ru", "distance_Å": 5.1, "neighbours": 2, "spins": "parallel", "J_meV": -7.2}, {"pair": "Ru–Ru", "distance_Å": 5.1, "neighbours": 2, "spins": "parallel", "J_meV": -3.8}, {"pair": "Ru–Ru", "distance_Å": 7.3, "neighbours": 2, "spins": "parallel", "J_meV": 3.7}, {"pair": "Ru–Ru", "distance_Å": 7.3, "neighbours": 2, "spins": "opposed", "J_meV": 0.0}]}, "structure": {"cell": {"a": 10.782, "b": 7.309, "c": 5.294}, "sites": [["Ca", "4c", 0.0456, 0.25, 0.0452], ["Ru", "8d", 0.1394, 0.501, 0.5589], ["O", "4c", 0.1446, 0.25, 0.4457], ["O", "4c", 0.3744, 0.25, 0.1733], ["O", "8d", 0.0231, 0.5418, 0.2742], ["O", "8d", 0.2177, 0.0627, 0.8676]], "relaxed_in": "r²SCAN", "starting_structure": "a guess, made by putting other elements into another crystal's structure, and relaxing or resizing it with learned potentials"}, "ground_state": {"method": "r²SCAN", "program": "dft", "energy_above_hull_meV_per_atom": 0, "magnetic_order": "antiferromagnetic"}, "notes_on_the_results": {"notes": ["In this calculation it is an insulator, with a gap of 0.42 eV. That is judged on a k-mesh, between whose points so narrow a gap may close.", "All of one atom's couplings add up to: Ru +143 meV. In such a sum each counts as positive where it favours this order. The model fades them out between 7 and 14 Å, and each sum is of the faded ones, though the chief couplings are given whole. In the model, parallel spins lie 164 meV per spin above this order, with the structure held.", "In the model this order is stable against every small turn, so no spiral, canting or other order lies lower.", "The response is on a k-mesh of 105 points, with a smearing of 0.05 eV.", "Moments on 4d and 5d elements, here Ru, often shrink when they're turned far, which this model leaves out.", "The remaining notes are on the crystal's structure and ground state.", "Without a U, the gap in r²SCAN of a compound with moments on an open d shell can be several times too narrow.", "The ground state leaves out spin–orbit coupling, which is strong on Ru, and can change or remove the moments, and with them the order and any gap."]}, "run_times": {"this_property": ["r²SCAN single point (36 atoms, 36 k-points, spin-polarised, light settings): 21 s on 16 vCPUs (AMD EPYC).", "r²SCAN single point with exchange couplings (36 atoms, 105 k-points, spin-polarised): 6.8 min on 16 vCPUs (Intel Xeon).", "UppASD, classical Heisenberg Monte Carlo temperature scan with the model's ground state and spin waves (8 spins and 860 couplings per cell, supercells of some thousands of spins): 1.8 min on 2 vCPUs (AMD EPYC).", "Together these used 2.0 vCPU-hours."]}}